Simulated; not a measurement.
{"formula": "La2GaGe6", "space_group": "C2/m", "property": "plasma frequency and Fermi velocity", "method": {"name": "r²SCAN", "program": "The DFT code and BoltzTraP2 26.3.1", "known_error": "In our tests on 28 metals, its plasma frequencies missed the measured ones by 13% in the median and were mostly too high, most of all in the magnets Fe and FeSn, at 1.7 and 2.6 times the measured."}, "notes": ["BoltzTraP2 interpolated the bands from 1145 irreducible k-points. The sums over the Fermi surface are at 300 K, without spin–orbit coupling. The plasma frequency is Drude's, unscreened. All electrons are taken to have one mean free path λ, which isn't calculated. Correlations that make electrons heavier are left out."], "structure": {"cell": {"a": 8.33, "b": 8.987, "c": 10.87, "beta": 101.28}, "sites": [["La", "8j", 0.0851, 0.2481, 0.3346], ["Ga", "4i", 0.1996, 0, 0.8032], ["Ge", "4i", 0.0697, 0, 0.1114], ["Ge", "4i", 0.1467, 0, 0.5625], ["Ge", "4i", 0.3618, 0, 0.4207], ["Ge", "4i", 0.4878, 0, 0.1118], ["Ge", "8j", 0.221, 0.2882, 0.888]], "relaxed_in": "r²SCAN", "starting_structure": "a guess, made by putting other elements into a known structure and scaling its cell"}, "values": {"plasma_frequency_eV": 3.06, "rms_fermi_velocity_1e5_m_per_s": 5.56, "resistivity_times_mean_free_path_1e-16_ohm_m2": 31.1, "lowest_plasma_frequency_eV": 1.96, "highest_plasma_frequency_eV": 3.88, "resistivity_times_mean_free_path_along_best_axis_1e-16_ohm_m2": 20.2, "resistivity_times_mean_free_path_along_worst_axis_1e-16_ohm_m2": 65.6}, "ground_state": {"method": "r²SCAN", "program": "dft", "energy_above_hull_meV_per_atom": 32, "magnetic_order": "none"}, "notes_on_the_results": {"notes": ["The plasma frequency is 3.88 eV at 2° from a, 3.02 along b and 1.96 at 2° from the normal to the ab plane, with a root mean square of 3.06. On their own k-mesh, these sums have 0.26 states per eV and atom at the Fermi level.", "The resistivity times λ is 20.2 × 10⁻¹⁶ Ω m² at 2° from a, 31.4 along b and 65.6 at 2° from the normal to the ab plane, with a harmonic mean of 31.1."]}, "run_times": {"this_property": ["r²SCAN single point with band energies, 7 runs (18 atoms, 120 k-points): from 37 s (bands at 67 k-points) to 2.6 min (bands at 320 k-points) on 16 vCPUs, summing to 13 min.", "BoltzTraP2, band interpolation and Boltzmann transport, 4 runs (18 atoms): from 4 s (7 bands, 168 irreducible k-points) to 12 s (8 bands, 1,145 irreducible k-points) on 4 vCPUs (AMD EPYC), summing to 27 s.", "Together these used 3.6 vCPU-hours."]}}